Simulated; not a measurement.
{"property": "nucleation of a metal on a surface: a small cluster, flat against heaped", "metal": "Al", "atoms": 4, "substrate": "a free monolayer of MoS₂, with one top S in 16 missing", "series": ["Al clusters on a free monolayer of MoS₂, with one top S in 16 missing, by the number of atoms", "Clusters of 4 atoms on a free monolayer of MoS₂, with one top S in 16 missing, by the metal", "Clusters of 4 Al atoms, by the substrate"], "slab": "The sheet has the bulk crystal's lattice, and one atom is held so that it can't drift. Its cell has 47 atoms.", "method": "Plane-wave PAW DFT, with a dipole correction, a 2×2 k-mesh and 0.03 eV of Gaussian smearing, from which the energies are extrapolated to none. r²SCAN+rVV10 (cutoff 450 eV) chose the structures. PBEsol (420 eV) and rev-vdW-DF2 (420 eV) relaxed those again wherever they give a value, with no wider search. All are on r²SCAN+rVV10's lattice. HSE06+D3(BJ) (420 eV) gives single points on r²SCAN+rVV10's structures. In the DFT code each final energy had a search for lower electronic states with collinear spins, which doesn't try every magnetic order. There is no spin–orbit, zero-point or thermal term, and no vibrations were calculated. The free atom is in each method's lowest state, which needn't be the real atom's.", "search": "The learned potentials PET-MAD-S v1.6.0 and PET-OMat-S v1.0.0 (with D3) and a third one relaxed 470 random, grown and altered starts, and any that split or came within 4.3 Å of its periodic image was dropped. r²SCAN+rVV10 at 450 eV on a 1×1 k-mesh shifted off Γ began to relax 19 of their low structures, and went on with 7, of which 4 had the full settings. A potential also chose some of the relaxations' steps, but every structure here ends on DFT's own forces (at most 0.06 eV/Å, or 0.08 in the other relaxed methods).", "definitions": "A cluster is heaped if an atom sits on top of others, or stands over 1.2 Å above one and clearly further from the slab, so an upright one counts. Any other is called flat, and can be tilted, puckered or even three-dimensional. Either may be a saddle. One under which a bond of the slab has parted counts apart, as reacted. Reactions, alloying and defects weren't searched for. But for their difference, the energies are of the lower of flat and heaped, and a positive binding is a gain.", "known_errors": "This method missed our own marks against measurements. In r²SCAN+rVV10, dimers' binding on metals had a median error of 47% (0.09 eV; always guessing the measured median gives 34%), too strong in 6 of 14, with the right sign in 10 of 11 changes over 0.1 eV. Lone atoms' binding, nearly all on metals, had a median error of 26% (0.53 eV; always guessing the measured median gives 15%), too strong in 21 of 26, with the right sign in 48 of 62 changes over 0.1 eV. Whether the flat cluster of six is the lower gave the observed wetting in 50 of 59 pairs, and wrongly said 'wets' in 9 and 'does not wet' in 0, while guessing that metals alone are wetted gets 50. No nitride, silica or passivated face was among these. A search of twice the effort from another seed, on 25 random pairs of this sort, ended over 0.1 eV lower for 8 of 129 structures and as much higher for 1 (by at most 1.2 eV, or 11% of that one's binding against free atoms). It found 6 forms that the first hadn't, and missed 3. With a denser mesh (and a metal one layer thicker) or a wider sheet, the binding per atom of 12 clusters of four against free atoms moved by at most 0.09 eV (2%). Heaped less flat moved by at most 0.11 eV (10% of its mean size), but for one case whose new search missed the lowest heap, by 2.0 eV.", "doubts": ["The lone adatom sits in the cell's one vacancy, so a binding against lone adatoms or smaller clusters sets one cluster on one vacancy against parts that each have their own. It's far weaker than the binding of an atom that arrives over the perfect sheet, and a negative value doesn't mean that the atoms repel."], "note": "Its flat form's atoms differ in height by 1.5 Å, so that form isn't a level layer.", "energies_eV": {"heaped less flat, for the whole cluster (positive if flat is lower)": {"r²SCAN+rVV10": -0.55, "PBEsol": -0.37, "rev-vdW-DF2": -0.2, "HSE06+D3(BJ)": -0.44}, "binding per atom, against lone adatoms": {"r²SCAN+rVV10": 0.01, "PBEsol": 0.17, "rev-vdW-DF2": 0.19, "HSE06+D3(BJ)": -0.21}, "binding of the last atom, against a lone adatom": {"r²SCAN+rVV10": 0.06, "PBEsol": 0.15, "rev-vdW-DF2": 0.16}, "energy per atom over the bulk metal": {"r²SCAN+rVV10": 0.75, "PBEsol": 0.69, "rev-vdW-DF2": 0.57}, "binding per atom, against free atoms": {"r²SCAN+rVV10": 2.99, "PBEsol": 3.12, "rev-vdW-DF2": 2.77, "HSE06+D3(BJ)": 3.21}, "binding against two clusters, of 2 and 2 atoms": {"r²SCAN+rVV10": -0.47, "PBEsol": -0.53, "rev-vdW-DF2": -0.35, "HSE06+D3(BJ)": -0.96}}, "agreement_on_the_sign": {"heaped less flat, for the whole cluster (positive if flat is lower)": "all 4 DFT methods agree", "binding per atom, against lone adatoms": "the DFT methods disagree"}, "structures_in_r²SCAN+rVV10": {"surface_cell_ang": [[12.69, 0.0], [-6.35, 10.99]], "flat": {"shape": "three-dimensional", "raised_atoms": 0, "distances_between_neighbours_ang": [2.66, 2.66, 2.66], "each_atom's_nearest_in_the_slab_ang": ["Mo 2.67, Mo 2.67, Mo 2.67", "S 2.53, S 2.53", "S 2.53, S 2.53", "S 2.53, S 2.53"], "heights_over_the_clean_slab's_highest_atom_but_H_ang": [0.33, 1.83, 1.83, 1.83], "largest_move_of_a_slab_atom_but_H_ang": 0.15, "bader_charge_e": 2.74, "atoms'_Hirshfeld_moments_muB": [0.0, 0.0, 0.0, 0.0], "moment_of_the_cell_muB": 0.0, "highest_filled_and_lowest_empty_level_on_the_mesh_from_the_vacuum_eV": [-4.65, -3.98], "binding_within_the_cluster_lifted_off_and_frozen_eV": 5.59, "binding_of_that_frozen_cluster_to_the_slab_eV": 5.83, "distance_to_its_periodic_image_ang": 8.9, "atoms_from_its_middle_ang": ["Al 0.00 0.00 -1.13", "Al 1.90 1.10 0.38", "Al 0.00 -2.20 0.38", "Al -1.90 1.10 0.38"], "nearest_slab_atoms_ang": ["S -1.60 -2.78 -1.49", "S 1.60 -2.78 -1.49", "S -1.61 2.78 -1.49", "S -3.21 0.00 -1.49", "S 1.61 2.78 -1.49", "S 3.21 0.00 -1.49", "Mo 1.62 0.93 -3.03", "Mo 0.00 -1.87 -3.03", "Mo -1.62 0.93 -3.03", "S 0.00 0.00 -4.52"]}, "heaped": {"shape": "three-dimensional", "raised_atoms": 1, "distances_between_neighbours_ang": [2.57, 2.57, 2.62, 2.62, 2.74, 3.2], "each_atom's_nearest_in_the_slab_ang": ["Mo 2.50, Mo 2.74, Mo 2.74, S 2.84, S 2.84", "S 2.38, S 2.48", "S 2.38, S 2.48", "S 4.07"], "heights_over_the_clean_slab's_highest_atom_but_H_ang": [0.3, 1.7, 1.7, 3.03], "largest_move_of_a_slab_atom_but_H_ang": 0.23, "bader_charge_e": 2.64, "atoms'_Hirshfeld_moments_muB": [0.0, 0.0, 0.0, 0.0], "moment_of_the_cell_muB": 0.0, "highest_filled_and_lowest_empty_level_on_the_mesh_from_the_vacuum_eV": [-5.11, -4.16], "binding_within_the_cluster_lifted_off_and_frozen_eV": 6.23, "binding_of_that_frozen_cluster_to_the_slab_eV": 5.74, "distance_to_its_periodic_image_ang": 9.5, "atoms_from_its_middle_ang": ["Al 0.59 0.34 -1.38", "Al -1.46 1.01 0.02", "Al 0.14 -1.76 0.02", "Al 0.72 0.42 1.35"], "nearest_slab_atoms_ang": ["S -2.96 0.15 -1.62", "S -1.35 -2.64 -1.62", "S -1.34 2.88 -1.60", "S 1.83 -2.60 -1.60", "Mo 1.93 1.11 -3.35", "Mo 0.25 -1.69 -3.18", "Mo -1.34 1.06 -3.18", "S 1.87 2.86 -1.69", "S 3.41 0.18 -1.69", "S 0.24 0.14 -4.73"]}}, "states_in_HSE06+D3(BJ)": {"flat": {"moment_of_the_cell_muB": 0.0, "highest_filled_and_lowest_empty_level_on_the_mesh_from_the_vacuum_eV": [-4.74, -3.73]}, "heaped": {"moment_of_the_cell_muB": 0.0, "highest_filled_and_lowest_empty_level_on_the_mesh_from_the_vacuum_eV": [-5.28, -3.9]}, "clean slab": {"band_edges_from_the_vacuum_on_a_3x3_mesh_through_Gamma_eV": [-6.25, -4.62]}, "D3's_part_of_heaped_less_flat_which_can_jump_with_coordination_eV": 0.08}, "beyond_DFT": "RPA single points on r²SCAN+rVV10's structures put the heaped cluster -0.33 eV from the flat one. They take PBEsol's orbitals without spin, a cutoff of 570 eV, a screening cutoff of 300 eV and the same k-mesh, and their convergence in those wasn't tested.", "lone_adatom": {"binding_against_the_free_atom_eV": {"r²SCAN+rVV10": 2.98, "PBEsol": 2.96, "rev-vdW-DF2": 2.58, "HSE06+D3(BJ)": 3.43}, "in_r²SCAN+rVV10": {"each_atom's_nearest_in_the_slab_ang": ["Mo 2.75, Mo 2.75, Mo 2.75, S 3.15, S 3.15, S 3.15"], "heights_over_the_clean_slab's_highest_atom_but_H_ang": [0.41], "largest_move_of_a_slab_atom_but_H_ang": 0.1, "bader_charge_e": 0.8, "atoms'_Hirshfeld_moments_muB": [0.8], "moment_of_the_cell_muB": 3.0, "highest_filled_and_lowest_empty_level_on_the_mesh_from_the_vacuum_eV": [-5.73, -4.92]}}, "free_atom's_unpaired_electrons": {"r²SCAN+rVV10": 1.0, "PBEsol": 1.0, "rev-vdW-DF2": 1.0, "HSE06+D3(BJ)": 1.0}, "bulk_metal_cohesive_energy_eV": {"r²SCAN+rVV10": 3.74, "PBEsol": 3.81, "rev-vdW-DF2": 3.35}, "clean_slab_in_r²SCAN+rVV10": {"band_edges_from_the_vacuum_on_a_3x3_mesh_through_Gamma_eV": [-6.02, -4.85]}, "other_runs": "Those of the lone adatom, the clean slab and the other references are in this pair's record of two atoms, and each smaller cluster's in its own.", "run_times": ["relaxations with a learned potential, and not DFT, 5 runs (51 atoms): 1 to 14 s each on one shared H100.", "search for a cluster's structures on the learned potential PET-MAD-S v1.6.0 (51 atoms): 283 s on 8 vCPUs (Intel Xeon).", "search for a cluster's structures on the learned potential PET-OMat-S v1.0.0 (51 atoms): 199 s on 8 vCPUs (AMD EPYC).", "r²SCAN+rVV10 points of a first look at a cluster, in the DFT code, 10 runs (51 atoms): 56 to 234 s each on 8 vCPUs (AMD EPYC, AMD EPYC 9755, Intel Xeon).", "r²SCAN+rVV10 points of a first look at a cluster (first steps chosen on PET-MAD-S v1.6.0, corrected to them), in the DFT code, 6 runs (51 atoms): 65 to 153 s each on 8 vCPUs (AMD EPYC).", "r²SCAN+rVV10 points of a first look at a cluster (first steps chosen on PET-OMat-S v1.0.0, corrected to them), in the DFT code, 3 runs (51 atoms): 68 to 122 s each on 8 vCPUs (AMD EPYC).", "r²SCAN+rVV10 points that relax a cluster (first steps chosen on PET-MAD-S v1.6.0, corrected to them), in the DFT code, 3 runs (51 atoms): 28 to 91 s each on 8 vCPUs (AMD EPYC, Intel Xeon).", "r²SCAN+rVV10 points that relax a cluster, in the DFT code, 2 runs (51 atoms): 29 to 34 s each on 8 vCPUs (AMD EPYC).", "r²SCAN+rVV10 points that relax a cluster (first steps chosen on PET-OMat-S v1.0.0, corrected to them), in the DFT code (51 atoms): 63 s on 8 vCPUs (AMD EPYC 9755).", "r²SCAN+rVV10 points that relax a cluster, with the search for lower states (first steps chosen on PET-OMat-S v1.0.0, corrected to them), in the DFT code, 2 runs (51 atoms): 154 to 235 s each on 16 vCPUs (AMD EPYC 9R45, Intel Xeon 6975P-C).", "r²SCAN+rVV10 points that relax a cluster, with the search for lower states (first steps chosen on PET-MAD-S v1.6.0, corrected to them), in the DFT code, 2 runs (51 atoms): 166 to 336 s each on 16 vCPUs (AMD EPYC, Intel Xeon).", "PBEsol points that relax a cluster, with the search for lower states (first steps chosen on PET-OMat-S v1.0.0, corrected to them), in the DFT code, 2 runs (51 atoms): 68 to 89 s each on 16 vCPUs (AMD EPYC 9R45, Intel Xeon).", "rev-vdW-DF2 points that relax a cluster, with the search for lower states (first steps chosen on PET-OMat-S v1.0.0, corrected to them), in the DFT code, 2 runs (51 atoms): 162 to 164 s each on 16 vCPUs (Intel Xeon).", "HSE06+D3(BJ) single point of a cluster on its slab, with the search for lower states, in the DFT code, 2 runs (51 atoms): 1,274 to 1,629 s each on 32 vCPUs (AMD EPYC 9755, Intel Xeon).", "r²SCAN+rVV10 single points of a cluster lifted off its slab, with the search for lower states, in the DFT code, 2 runs (4 atoms): 194 to 231 s each on 8 vCPUs (AMD EPYC 9755).", "RPA single points on PBEsol's orbitals in the DFT code (51 atoms): 6,139 s on one H100."]}